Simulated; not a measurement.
{"series": "Grain boundaries in CoAl (CsCl type): the misorientation of the (114) twin, on other planes through [1-10]", "what_changes": "the plane's inclination to (114)", "about": "These values are gathered from the members' own records, and the series may have further members that aren't given here. A pair of members is compared in the methods that have both. The methods disagree on it if two put it in opposite orders, each by more than any stated margin, and it's otherwise too close to tell if one is within that margin. Signs are counted likewise. A percentage is null where the mean size is within the margin. Agreement between methods doesn't show that they're right.", "quantities": [{"quantity": "the boundary's energy, in J/m²"}, {"quantity": "the work of separation, in J/m²"}, {"quantity": "the excess volume, in Å³/Å²", "methods_and_checks": ["DFT at 0 K in the DFT code, on the lowest form that a search with potentials found, but for any that was set aside. The boundary has the crystal's own composition. The parted faces keep the boundary's repeat, with no larger reconstruction, and may keep part of the boundary. A larger repeat or a further search may find a weaker cut. Our energies of conducting compounds' boundaries have no lab check, as we found no usable measurement."]}]}